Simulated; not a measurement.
{"formula": "Zr2MnZn", "space_group": "P4/mmm", "property": "magnetic ordering temperature, exchange couplings and magnons", "method": {"name": "r²SCAN linear response, with a classical Monte Carlo", "program": "The DFT code and UppASD 6.0.2"}, "notes": ["The spins are turned slightly, with all the electrons free to relax, and the energy is mapped on E = −Σ J e·e over pairs of unit vectors, so a positive J favours parallel spins.", "The Curie–Weiss temperature is much rougher than an ordering temperature, and can have the wrong sign where couplings compete.", "A coupling's neighbours are the number of such pairs that an atom of its first site has, on average.", "The remaining notes are on the crystal's structure and ground state.", "r²SCAN can give a metal moments that are too large, or that the real one lacks, and can choose the wrong order."], "caution": "Some of these results are doubtful; see the notes after them.", "values": {"neel_temperature_K": 877, "mean_field_temperature_K": 1390, "curie_weiss_temperature_K": 1320, "model_keeps_the_order": true, "magnon_bandwidth_meV": 599, "mean_spins_with_what_they_induce_μB": {"Mn": 1.97}, "chief_couplings": [{"pair": "Mn–Mn", "distance_Å": 3.27, "neighbours": 4, "spins": "parallel", "J_meV": 73.4}, {"pair": "Mn–Mn", "distance_Å": 4.63, "neighbours": 4, "spins": "parallel", "J_meV": 2.9}, {"pair": "Mn–Mn", "distance_Å": 6.55, "neighbours": 4, "spins": "parallel", "J_meV": 11.6}, {"pair": "Mn–Mn", "distance_Å": 10.09, "neighbours": 16, "spins": "opposed", "J_meV": -0.24}]}, "structure": {"cell": {"a": 3.273, "c": 6.95}, "sites": [["Zr", "2g", 0, 0, 0.2483], ["Mn", "1c", 0.5, 0.5, 0], ["Zn", "1d", 0.5, 0.5, 0.5]], "relaxed_in": "r²SCAN", "starting_structure": "a guess, made by putting other elements into a known structure and scaling its cell"}, "ground_state": {"method": "r²SCAN", "program": "dft", "energy_above_hull_meV_per_atom": 72, "magnetic_order": "antiferromagnetic"}, "notes_on_the_results": {"notes": ["In this calculation it is a metal. The moment on Zr (0.56 μB) counts as induced, and not as a spin. Induced moments are by Hirshfeld's partitioning.", "All of one atom's couplings add up to: Mn +359 meV. In such a sum each counts as positive where it favours this order. The model fades them out between 12 and 24 Å, and each sum is of the faded ones, though the chief couplings are given whole. In the model, parallel spins lie 8.3 meV per spin above this order, with the structure held.", "In the model this order is stable against every small turn, so no spiral, canting or other order lies lower.", "The magnons are from linear spin-wave theory without anisotropy, and long waves travel at 25 km/s in the fastest direction and 7.9 in the slowest. But the long waves depend too much on distant couplings for that to be given as a value. The higher magnons would be broadened by the electrons' spin flips.", "The response is on a k-mesh of 648 points, with a smearing of 0.1 eV.", "A metal's distant couplings converge slowly. In our test on 142 metals of up to 16 atoms, by the force theorem, a k-mesh 1.5 times as fine, with the couplings faded out by 36 Å, changed the mean-field temperature by a median 1%. It changed those stiffnesses and magnon speeds that we would give as values by a median 3%, and one in ten by over 14%, and it reversed the order's stability against small turns in 9 of the metals.", "The remaining notes are on the crystal's structure and ground state.", "Against the structure on which the magnetic orders were first compared, the lowest one's relaxation strains the crystal by up to 2.7%."]}, "run_times": {"this_property": ["r²SCAN single point (8 atoms, 98 k-points, spin-polarised, light settings): 9 s on 4 vCPUs (AMD EPYC).", "r²SCAN single point with exchange couplings (8 atoms, 648 k-points, spin-polarised): 8.7 min on 8 vCPUs (Intel Xeon).", "UppASD, classical Heisenberg Monte Carlo temperature scan with the model's ground state and spin waves (2 spins and 782 couplings per cell, supercells of some thousands of spins): 9.3 min on 2 vCPUs (Intel Xeon).", "Together these used 88 vCPU-minutes."]}}